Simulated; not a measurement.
{"series": "Paramagnetic pairs with a vacancy of N in wurtzite AlN, at the charge +1", "what_changes": "its partner (a small v is a vacancy)", "about": "These values are gathered from the members' own records, and the series may have further members that aren't given here. A pair of members is compared in the methods that have both. The methods disagree on it if two put it in opposite orders, each by more than any stated margin, and it's otherwise too close to tell if one is within that margin. Signs are counted likewise. A percentage is null where the mean size is within the margin. Agreement between methods doesn't show that they're right.", "quantities": [{"quantity": "the principal hyperfine coupling of ²⁷Al, for the shell and along the axis where it's largest in HSE06, in MHz", "methods_and_checks": ["These are calculated by DFT in VASP, in HSE06, a dielectric-dependent PBE0, r²SCAN and PBEsol, all at HSE06's static structure, with no spin–orbit coupling. Even in the hybrids, a small isotropic part can be off by tens of per cent or more for that reason, as each record's tests on radicals show. Each cell has one k-point. For the same spin density a coupling goes as 1/S. Against measured couplings, HSE06's median error in size was 7% for nuclei other than transition-metal guests' own, which passed our check, and 39% for those, which missed it: d³ and d⁵ ions were too small, and the d⁷ and d⁸ ions of Co, Ni and Cu too large."], "members": [{"member": "Be_Al, S = 1/2", "HSE06": 123.0, "DD-PBE0": 122.0, "r²SCAN": 138.0, "PBEsol": 133.0}, {"member": "C_N, S = 1/2", "HSE06": 79.0, "DD-PBE0": 78.2, "r²SCAN": 90.5, "PBEsol": 86.7}, {"member": "Ca_Al, S = 1/2", "HSE06": 117.0, "DD-PBE0": 116.0, "r²SCAN": 136.0, "PBEsol": 128.0}, {"member": "Ge_Al, S = 1/2", "HSE06": 130.0, "DD-PBE0": 130.0, "r²SCAN": 139.0, "PBEsol": 132.0}, {"member": "H_i, S = 1/2", "note": "never the lowest charge", "HSE06": 285.0, "DD-PBE0": 285.0, "r²SCAN": 303.0, "PBEsol": 286.0}, {"member": "Hf_Al, S = 1/2", "HSE06": 170.0, "DD-PBE0": 171.0, "r²SCAN": 184.0, "PBEsol": 167.0}, {"member": "Mg_Al, S = 1/2", "HSE06": 86.7, "DD-PBE0": 85.8, "r²SCAN": 100.0, "PBEsol": 97.3}, {"member": "O_N, S = 1/2", "HSE06": 451.0, "DD-PBE0": 451.0, "r²SCAN": 459.0, "PBEsol": 432.0}, {"member": "S_N, S = 1/2", "HSE06": 331.0, "DD-PBE0": 332.0, "r²SCAN": 337.0, "PBEsol": 322.0}, {"member": "Si_Al, S = 1/2", "HSE06": 102.0, "DD-PBE0": 103.0, "r²SCAN": 108.0, "PBEsol": 106.0}, {"member": "Zn_Al, S = 1/2", "HSE06": 99.2, "DD-PBE0": 98.3, "r²SCAN": 112.0, "PBEsol": 108.0}, {"member": "Zr_Al, S = 1/2", "note": "a small coupling of Zr is rough; the PAW file's error in its metal's a is large", "HSE06": 136.0, "DD-PBE0": 136.0, "r²SCAN": 159.0, "PBEsol": 136.0}, {"member": "v_Al, S = 1/2", "HSE06": -30.8, "DD-PBE0": -30.6, "r²SCAN": -30.4, "PBEsol": -22.6}], "agreement": {"margin": 1.0, "all methods": {"on_each_member's_sign": {"agree": 13, "disagree": 0}, "on_each_pair's_order": {"agree": 76, "disagree": 1, "too_close_to_tell": 1}}, "DD-PBE0 against HSE06": {"on_each_member's_sign": {"agree": 13, "disagree": 0}, "on_each_pair's_order": {"agree": 78, "disagree": 0}, "mean_difference": -0.108, "mean_absolute_difference_as_percent_of_the_mean_size": 0.4, "mean_absolute_difference_in_changes_between_members_as_percent_of_their_mean_size": 0.7}, "r²SCAN against HSE06": {"on_each_member's_sign": {"agree": 13, "disagree": 0}, "on_each_pair's_order": {"agree": 76, "disagree": 1, "too_close_to_tell": 1}, "mean_difference": 12.0, "mean_absolute_difference_as_percent_of_the_mean_size": 7.3, "mean_absolute_difference_in_changes_between_members_as_percent_of_their_mean_size": 5.4}, "PBEsol against HSE06": {"on_each_member's_sign": {"agree": 13, "disagree": 0}, "on_each_pair's_order": {"agree": 76, "disagree": 1, "too_close_to_tell": 1}, "mean_difference": 2.48, "mean_absolute_difference_as_percent_of_the_mean_size": 4.4, "mean_absolute_difference_in_changes_between_members_as_percent_of_their_mean_size": 7.2}}}, {"quantity": "the principal hyperfine coupling of ¹⁴N, for the shell and along the axis where it's largest in HSE06, in MHz", "methods_and_checks": ["These are calculated by DFT in VASP, in HSE06, a dielectric-dependent PBE0, r²SCAN and PBEsol, all at HSE06's static structure, with no spin–orbit coupling. Even in the hybrids, a small isotropic part can be off by tens of per cent or more for that reason, as each record's tests on radicals show. Each cell has one k-point. For the same spin density a coupling goes as 1/S. Against measured couplings, HSE06's median error in size was 7% for nuclei other than transition-metal guests' own, which passed our check, and 39% for those, which missed it: d³ and d⁵ ions were too small, and the d⁷ and d⁸ ions of Co, Ni and Cu too large."], "members": [{"member": "Be_Al, S = 1/2", "note": "In PBEsol this coupling differs between the one k-point and a mesh by 10% of the larger.", "HSE06": 9.46, "DD-PBE0": 9.42, "r²SCAN": 10.6, "PBEsol": 8.5}, {"member": "C_N, S = 1/2", "note": "In PBEsol this coupling differs between the one k-point and a mesh by 13% of the larger.", "HSE06": 9.62, "DD-PBE0": 9.58, "r²SCAN": 10.9, "PBEsol": 8.67}, {"member": "Ca_Al, S = 1/2", "HSE06": 11.8, "DD-PBE0": 11.8, "r²SCAN": 13.2, "PBEsol": 10.8}, {"member": "Ge_Al, S = 1/2", "HSE06": 24.8, "DD-PBE0": 24.9, "r²SCAN": 26.6, "PBEsol": 24.3}, {"member": "H_i, S = 1/2", "note": "never the lowest charge", "HSE06": 21.6, "DD-PBE0": 21.6, "r²SCAN": 23.5, "PBEsol": 20.7}, {"member": "Hf_Al, S = 1/2", "HSE06": 22.8, "DD-PBE0": 22.8, "r²SCAN": 25.5, "PBEsol": 21.2}, {"member": "Mg_Al, S = 1/2", "note": "In PBEsol this coupling differs between the one k-point and a mesh by 11% of the larger.", "HSE06": 9.2, "DD-PBE0": 9.16, "r²SCAN": 10.4, "PBEsol": 8.31}, {"member": "O_N, S = 1/2", "HSE06": 15.1, "DD-PBE0": 15.1, "r²SCAN": 16.9, "PBEsol": 13.7}, {"member": "S_N, S = 1/2", "HSE06": 23.6, "DD-PBE0": 23.6, "r²SCAN": 25.7, "PBEsol": 22.6}, {"member": "Si_Al, S = 1/2", "HSE06": 23.5, "DD-PBE0": 23.5, "r²SCAN": 25.3, "PBEsol": 22.6}, {"member": "Zn_Al, S = 1/2", "note": "In PBEsol this coupling differs between the one k-point and a mesh by 10% of the larger.", "HSE06": 8.34, "DD-PBE0": 8.3, "r²SCAN": 9.34, "PBEsol": 7.44}, {"member": "Zr_Al, S = 1/2", "note": "a small coupling of Zr is rough; the PAW file's error in its metal's a is large", "HSE06": 21.5, "DD-PBE0": 21.5, "r²SCAN": 24.3, "PBEsol": 19.4}, {"member": "v_Al, S = 1/2", "HSE06": 104.0, "DD-PBE0": 103.0, "r²SCAN": 120.0, "PBEsol": 75.3}], "agreement": {"margin": 1.0, "all methods": {"on_each_member's_sign": {"agree": 13, "disagree": 0}, "on_each_pair's_order": {"agree": 67, "disagree": 0, "too_close_to_tell": 11}}, "DD-PBE0 against HSE06": {"on_each_member's_sign": {"agree": 13, "disagree": 0}, "on_each_pair's_order": {"agree": 70, "disagree": 0, "too_close_to_tell": 8}, "mean_difference": -0.0815, "mean_absolute_difference_as_percent_of_the_mean_size": 0.4, "mean_absolute_difference_in_changes_between_members_as_percent_of_their_mean_size": 0.9}, "r²SCAN against HSE06": {"on_each_member's_sign": {"agree": 13, "disagree": 0}, "on_each_pair's_order": {"agree": 68, "disagree": 0, "too_close_to_tell": 10}, "mean_difference": 2.84, "mean_absolute_difference_as_percent_of_the_mean_size": 12.1, "mean_absolute_difference_in_changes_between_members_as_percent_of_their_mean_size": 13.8}, "PBEsol against HSE06": {"on_each_member's_sign": {"agree": 13, "disagree": 0}, "on_each_pair's_order": {"agree": 69, "disagree": 0, "too_close_to_tell": 9}, "mean_difference": -3.22, "mean_absolute_difference_as_percent_of_the_mean_size": 13.7, "mean_absolute_difference_in_changes_between_members_as_percent_of_their_mean_size": 23.1}}}]}